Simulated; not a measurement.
{"step": "BCl3* → BCl2* + Cl*", "face": "Cu(111)", "method": "r²SCAN+rVV10 single points in two plane-wave PAW programs, our DFT code and VASP 6.6.1 (at 600 eV, mostly on its GW or hard potentials, with real-space projectors and from a rough start in RPBE), on a saddle and the minima on its two sides, as rev-vdW-DF2 made them from a learned potential's path. They share the slab of 64 atoms, the k-mesh and the smearing. Both values are without spin, so that they can be compared. rev-vdW-DF2 found no moment at the saddle, though r²SCAN may have a lower, magnetic state. The minima needn't be the lowest states of the reactants and products, and a star marks what is adsorbed. This tests the programs, and says nothing of the functional's own error.", "bonded": {"before": "Cl to 1 Cu (×3); B to 3 Cu", "top": "Cl to 1 Cu; B to 2 Cu; Cl to 2 Cu", "after": "B to 3 Cu; Cl to 3 Cu"}, "top_above_the_minimum_before_it_eV": {"our DFT code": 0.176, "VASP": 0.171, "difference": "0.005 eV, 2.9% of their mean size"}, "top_above_the_minimum_after_it_eV": {"our DFT code": 0.439, "VASP": 0.439, "difference": "0.000 eV, 0.0% of their mean size"}, "run_times": ["r²SCAN+rVV10 single point on a slab in our DFT code, with a search for lower electronic states, 3 runs (68 atoms): 317 to 547 s each on 16 vCPUs (Intel Xeon)."]}